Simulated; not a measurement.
{"step": "SiH* → H* + Si*", "face": "CsCl-type RuSi(110)", "method": "r²SCAN+rVV10 single points in two plane-wave PAW programs, our DFT code and VASP 6.6.1 (at 600 eV, mostly on its GW or hard potentials, with real-space projectors and from a rough start in RPBE), on a saddle and the minima on its two sides, as rev-vdW-DF2 made them from a learned potential's path. They share the slab of 64 atoms, the k-mesh and the smearing. Both values are without spin, so that they can be compared. rev-vdW-DF2 found no moment at the saddle, though r²SCAN may have a lower, magnetic state. The minima needn't be the lowest states of the reactants and products, and a star marks what is adsorbed. This tests the programs, and says nothing of the functional's own error.", "bonded": {"before": "Si to 2 Ru and 2 Si; H to 1 Ru", "top": "Si to 2 Ru and 2 Si; H to 1 Ru", "after": "Si to 2 Ru and 2 Si; H to 1 Ru"}, "top_above_the_minimum_before_it_eV": {"our DFT code": 0.193, "VASP": 0.196, "difference": "0.003 eV, 1.5% of their mean size"}, "top_above_the_minimum_after_it_eV": {"our DFT code": 0.252, "VASP": 0.25, "difference": "0.002 eV, 0.8% of their mean size"}, "run_times": ["r²SCAN+rVV10 single point on a slab in our DFT code, with a search for lower electronic states, 3 runs (66 atoms): 93 to 195 s each on 16 vCPUs (AMD EPYC, Intel Xeon)."]}